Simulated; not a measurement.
{"formula": "NaScB14", "space_group": "Imma", "property": "effective masses", "method": {"name": "r²SCAN without spin–orbit coupling or phonons, as the bare bands' conductivity masses, averaged over each edge's carriers at 300 K", "program": "The DFT code and BoltzTraP2 26.3.1", "known_error": "In our tests against HSE06 with spin–orbit coupling, r²SCAN's mean masses were 8% off for the electrons of 12 semiconductors and 13% off for the holes of nine, which were mostly too light."}, "notes": ["A carrier's mass is the harmonic mean over directions.", "The distance to the next band is the least at one k-point, among the states within 0.1 eV of the edge.", "Coordinates of k are in the reciprocal axes of the conventional cell.", "The remaining notes are on the crystal's structure and ground state.", "In an intermetallic compound, boride, carbide or silicide of a transition metal, the gap in r²SCAN can be too wide as well as too narrow."], "structure": {"cell": {"a": 6, "b": 10.678, "c": 8.191}, "sites": [["Na", "4e", 0, 0.25, 0.6518], ["Sc", "4c", 0.25, 0.25, 0.25], ["B", "8h", 0, 0.0803, 0.1709], ["B", "8h", 0, 0.1343, 0.3851], ["B", "8h", 0, 0.1655, 0.9739], ["B", "16j", 0.1566, 0.0616, 0.8361], ["B", "16j", 0.2448, 0.0762, 0.0436]], "relaxed_in": "r²SCAN", "starting_structure": "a guess, made by putting other elements into another crystal's structure, and relaxing or resizing it with learned potentials"}, "values": {"electron_mass_mₑ": 0.37, "electron_masses_by_direction_mₑ": {"along a": 0.23, "along b": 0.39, "along c": 0.79}, "electron_density_of_states_mass_mₑ": 0.41, "effective_density_of_conduction_states_at_300_K_per_cm3": 6.5e+18, "conduction_bottom_at": "Γ", "distance_to_the_next_conduction_band_eV": 0.79, "hole_mass_mₑ": 0.74, "hole_masses_by_direction_mₑ": {"along a": 0.71, "along c": 0.72, "along b": 0.78}, "hole_density_of_states_mass_mₑ": 1.1, "effective_density_of_valence_states_at_300_K_per_cm3": 3e+19, "valence_top_at": "zone-boundary point k = (0, 0.5, 0.5)", "distance_to_the_next_valence_band_eV": 0.76}, "ground_state": {"method": "r²SCAN", "program": "dft", "energy_above_hull_meV_per_atom": 0, "magnetic_order": "none"}, "run_times": {"this_property": ["r²SCAN single point with band energies, 6 runs (32 atoms, 96 k-points): from 10 s (bands at 257 k-points) to 30 s (bands at 164 k-points) on 16 vCPUs, summing to 2.0 min.", "BoltzTraP2, band interpolation and Boltzmann transport (32 atoms, 3 bands, 571 irreducible k-points): 11 s on 4 vCPUs (Intel Xeon).", "Together these used 33 vCPU-minutes."]}}